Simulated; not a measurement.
{"series": "Ag clusters on Si(111), with one CH₃ on each top Si atom", "what_changes": "the number of atoms", "about": "These values are gathered from the members' own records, and the series may have further members that aren't given here. A pair of members is compared in the methods that have both. The methods disagree on it if two put it in opposite orders, each by more than any stated margin, and it's otherwise too close to tell if one is within that margin. Signs are counted likewise. A percentage is null where the mean size is within the margin. Agreement between methods doesn't show that they're right.", "quantities": [{"quantity": "heaped less flat, for the whole cluster (positive if flat is lower), in eV", "methods_and_checks": ["Slab DFT in our DFT code, on the lowest flat and heaped clusters that a search with learned potentials and DFT found. Each semilocal method relaxed those, and any hybrid's or VASP's values are single points. A positive binding is a gain. One that breaks or much stretches a bond of the slab counts as reacted, and is used only where no other was found, or where most clusters react. A cluster is heaped if an atom sits on top of others, or stands over 1.2 Å above one and clearly further from the slab, so an upright one counts. Any other is called flat, and can be tilted, puckered or even three-dimensional. Either may be a saddle. This method missed our own marks against measurements. In r²SCAN+rVV10, dimers' binding on metals had a median error of 47% (0.09 eV; always guessing the measured median gives 34%), too strong in 6 of 14, with the right sign in 10 of 11 changes over 0.1 eV. Lone atoms' binding, nearly all on metals, had a median error of 26% (0.53 eV; always guessing the measured median gives 15%), too strong in 21 of 26, with the right sign in 48 of 62 changes over 0.1 eV. Whether the flat cluster of six is the lower gave the observed wetting in 50 of 59 pairs, and wrongly said 'wets' in 9 and 'does not wet' in 0, while guessing that metals alone are wetted gets 50. No nitride, silica or passivated face was among these. The search can miss a form's lowest cluster, and the slab, its mesh or a sheet's cell can be too small. A search of twice the effort from another seed, on 25 random pairs whose surface mostly stays intact, ended over 0.1 eV lower for 8 of 129 structures and as much higher for 1 (by at most 1.2 eV, or 11% of that one's binding against free atoms). It found 6 forms that the first hadn't, and missed 3. With a denser mesh (and a metal one layer thicker) or a wider sheet, the binding per atom of 12 clusters of four against free atoms moved by at most 0.09 eV (2%). Heaped less flat moved by at most 0.11 eV (10% of its mean size), but for one case whose new search missed the lowest heap, by 2.0 eV."], "members": [{"member": "2 atoms", "note": "A cluster on top may be only metastable, and bindings can't be compared between metals here.", "r²SCAN+rVV10": -0.11, "PBEsol": -0.2, "rev-vdW-DF2": -0.08, "HSE06+D3(BJ)": -0.05}, {"member": "4 atoms", "note": "A cluster on top may be only metastable, and bindings can't be compared between metals here.", "r²SCAN+rVV10": -0.1, "PBEsol": -0.22, "rev-vdW-DF2": -0.1, "HSE06+D3(BJ)": -0.08}, {"member": "5 atoms", "note": "A cluster on top may be only metastable, and bindings can't be compared between metals here. Its own record lists doubts.", "r²SCAN+rVV10": 0.13, "PBEsol": 0.0, "rev-vdW-DF2": 0.12}, {"member": "6 atoms", "note": "A cluster on top may be only metastable, and bindings can't be compared between metals here. Its own record lists doubts.", "r²SCAN+rVV10": 0.06, "PBEsol": 0.07, "rev-vdW-DF2": 0.16, "HSE06+D3(BJ)": 0.14}], "agreement": {"margin": 0.05, "all methods": {"on_each_member's_sign": {"agree": 2, "disagree": 0, "too_close_to_tell": 2}, "on_each_pair's_order": {"agree": 4, "disagree": 1, "too_close_to_tell": 1}}, "PBEsol against r²SCAN+rVV10": {"on_each_member's_sign": {"agree": 3, "disagree": 0, "too_close_to_tell": 1}, "on_each_pair's_order": {"agree": 4, "disagree": 1, "too_close_to_tell": 1}, "mean_difference": -0.0825, "mean_absolute_difference_as_percent_of_the_mean_size": 87.5, "mean_absolute_difference_in_changes_between_members_as_percent_of_their_mean_size": 51.1}, "rev-vdW-DF2 against r²SCAN+rVV10": {"on_each_member's_sign": {"agree": 4, "disagree": 0}, "on_each_pair's_order": {"agree": 4, "disagree": 0, "too_close_to_tell": 2}, "mean_difference": 0.03, "mean_absolute_difference_as_percent_of_the_mean_size": 35.0, "mean_absolute_difference_in_changes_between_members_as_percent_of_their_mean_size": 40.9}, "HSE06+D3(BJ) against r²SCAN+rVV10": {"on_each_member's_sign": {"agree": 2, "disagree": 0, "too_close_to_tell": 1}, "on_each_pair's_order": {"agree": 2, "disagree": 0, "too_close_to_tell": 1}, "mean_difference": 0.0533, "mean_absolute_difference_as_percent_of_the_mean_size": 59.3, "mean_absolute_difference_in_changes_between_members_as_percent_of_their_mean_size": 35.3}}}, {"quantity": "binding of the last atom, against a lone adatom, in eV", "methods_and_checks": ["Slab DFT in our DFT code, on the lowest flat and heaped clusters that a search with learned potentials and DFT found. Each semilocal method relaxed those, and any hybrid's or VASP's values are single points. A positive binding is a gain. One that breaks or much stretches a bond of the slab counts as reacted, and is used only where no other was found, or where most clusters react. A cluster is heaped if an atom sits on top of others, or stands over 1.2 Å above one and clearly further from the slab, so an upright one counts. Any other is called flat, and can be tilted, puckered or even three-dimensional. Either may be a saddle. This method missed our own marks against measurements. In r²SCAN+rVV10, dimers' binding on metals had a median error of 47% (0.09 eV; always guessing the measured median gives 34%), too strong in 6 of 14, with the right sign in 10 of 11 changes over 0.1 eV. Lone atoms' binding, nearly all on metals, had a median error of 26% (0.53 eV; always guessing the measured median gives 15%), too strong in 21 of 26, with the right sign in 48 of 62 changes over 0.1 eV. Whether the flat cluster of six is the lower gave the observed wetting in 50 of 59 pairs, and wrongly said 'wets' in 9 and 'does not wet' in 0, while guessing that metals alone are wetted gets 50. No nitride, silica or passivated face was among these. The search can miss a form's lowest cluster, and the slab, its mesh or a sheet's cell can be too small. A search of twice the effort from another seed, on 25 random pairs whose surface mostly stays intact, ended over 0.1 eV lower for 8 of 129 structures and as much higher for 1 (by at most 1.2 eV, or 11% of that one's binding against free atoms). It found 6 forms that the first hadn't, and missed 3. With a denser mesh (and a metal one layer thicker) or a wider sheet, the binding per atom of 12 clusters of four against free atoms moved by at most 0.09 eV (2%). Heaped less flat moved by at most 0.11 eV (10% of its mean size), but for one case whose new search missed the lowest heap, by 2.0 eV."], "members": [{"member": "2 atoms", "note": "A cluster on top may be only metastable, and bindings can't be compared between metals here.", "r²SCAN+rVV10": 1.74, "PBEsol": 2.0, "rev-vdW-DF2": 1.76, "HSE06+D3(BJ)": 1.51}, {"member": "3 atoms", "note": "A cluster on top may be only metastable, and bindings can't be compared between metals here.", "r²SCAN+rVV10": 1.04, "PBEsol": 1.1, "rev-vdW-DF2": 0.87}, {"member": "4 atoms", "note": "A cluster on top may be only metastable, and bindings can't be compared between metals here.", "r²SCAN+rVV10": 2.02, "PBEsol": 2.17, "rev-vdW-DF2": 1.95}, {"member": "5 atoms", "note": "A cluster on top may be only metastable, and bindings can't be compared between metals here. Its own record lists doubts.", "r²SCAN+rVV10": 1.72, "PBEsol": 1.63, "rev-vdW-DF2": 1.55}, {"member": "6 atoms", "note": "A cluster on top may be only metastable, and bindings can't be compared between metals here. Its own record lists doubts.", "r²SCAN+rVV10": 2.35, "PBEsol": 2.45, "rev-vdW-DF2": 2.25}], "agreement": {"margin": 0.05, "all methods": {"on_each_member's_sign": {"agree": 5, "disagree": 0}, "on_each_pair's_order": {"agree": 9, "disagree": 0, "too_close_to_tell": 1}}, "PBEsol against r²SCAN+rVV10": {"on_each_member's_sign": {"agree": 5, "disagree": 0}, "on_each_pair's_order": {"agree": 9, "disagree": 0, "too_close_to_tell": 1}, "mean_difference": 0.096, "mean_absolute_difference_as_percent_of_the_mean_size": 7.4, "mean_absolute_difference_in_changes_between_members_as_percent_of_their_mean_size": 27.1}, "rev-vdW-DF2 against r²SCAN+rVV10": {"on_each_member's_sign": {"agree": 5, "disagree": 0}, "on_each_pair's_order": {"agree": 9, "disagree": 0, "too_close_to_tell": 1}, "mean_difference": -0.098, "mean_absolute_difference_as_percent_of_the_mean_size": 6.0, "mean_absolute_difference_in_changes_between_members_as_percent_of_their_mean_size": 16.4}}}, {"quantity": "energy per atom over the bulk metal, in eV", "methods_and_checks": ["Slab DFT in our DFT code, on the lowest flat and heaped clusters that a search with learned potentials and DFT found. Each semilocal method relaxed those, and any hybrid's or VASP's values are single points. A positive binding is a gain. One that breaks or much stretches a bond of the slab counts as reacted, and is used only where no other was found, or where most clusters react. A cluster is heaped if an atom sits on top of others, or stands over 1.2 Å above one and clearly further from the slab, so an upright one counts. Any other is called flat, and can be tilted, puckered or even three-dimensional. Either may be a saddle. This method missed our own marks against measurements. In r²SCAN+rVV10, dimers' binding on metals had a median error of 47% (0.09 eV; always guessing the measured median gives 34%), too strong in 6 of 14, with the right sign in 10 of 11 changes over 0.1 eV. Lone atoms' binding, nearly all on metals, had a median error of 26% (0.53 eV; always guessing the measured median gives 15%), too strong in 21 of 26, with the right sign in 48 of 62 changes over 0.1 eV. Whether the flat cluster of six is the lower gave the observed wetting in 50 of 59 pairs, and wrongly said 'wets' in 9 and 'does not wet' in 0, while guessing that metals alone are wetted gets 50. No nitride, silica or passivated face was among these. The search can miss a form's lowest cluster, and the slab, its mesh or a sheet's cell can be too small. A search of twice the effort from another seed, on 25 random pairs whose surface mostly stays intact, ended over 0.1 eV lower for 8 of 129 structures and as much higher for 1 (by at most 1.2 eV, or 11% of that one's binding against free atoms). It found 6 forms that the first hadn't, and missed 3. With a denser mesh (and a metal one layer thicker) or a wider sheet, the binding per atom of 12 clusters of four against free atoms moved by at most 0.09 eV (2%). Heaped less flat moved by at most 0.11 eV (10% of its mean size), but for one case whose new search missed the lowest heap, by 2.0 eV."], "members": [{"member": "2 atoms", "note": "A cluster on top may be only metastable, and bindings can't be compared between metals here.", "r²SCAN+rVV10": 2.05, "PBEsol": 1.95, "rev-vdW-DF2": 1.72}, {"member": "3 atoms", "note": "A cluster on top may be only metastable, and bindings can't be compared between metals here.", "r²SCAN+rVV10": 1.99, "PBEsol": 1.92, "rev-vdW-DF2": 1.73}, {"member": "4 atoms", "note": "A cluster on top may be only metastable, and bindings can't be compared between metals here.", "r²SCAN+rVV10": 1.72, "PBEsol": 1.63, "rev-vdW-DF2": 1.46}, {"member": "5 atoms", "note": "A cluster on top may be only metastable, and bindings can't be compared between metals here. Its own record lists doubts.", "r²SCAN+rVV10": 1.62, "PBEsol": 1.57, "rev-vdW-DF2": 1.38}, {"member": "6 atoms", "note": "A cluster on top may be only metastable, and bindings can't be compared between metals here. Its own record lists doubts.", "r²SCAN+rVV10": 1.44, "PBEsol": 1.39, "rev-vdW-DF2": 1.21}], "agreement": {"margin": 0.04, "all methods": {"on_each_member's_sign": {"agree": 5, "disagree": 0}, "on_each_pair's_order": {"agree": 9, "disagree": 0, "too_close_to_tell": 1}}, "PBEsol against r²SCAN+rVV10": {"on_each_member's_sign": {"agree": 5, "disagree": 0}, "on_each_pair's_order": {"agree": 9, "disagree": 0, "too_close_to_tell": 1}, "mean_difference": -0.072, "mean_absolute_difference_as_percent_of_the_mean_size": 4.1, "mean_absolute_difference_in_changes_between_members_as_percent_of_their_mean_size": 8.8}, "rev-vdW-DF2 against r²SCAN+rVV10": {"on_each_member's_sign": {"agree": 5, "disagree": 0}, "on_each_pair's_order": {"agree": 9, "disagree": 0, "too_close_to_tell": 1}, "mean_difference": -0.264, "mean_absolute_difference_as_percent_of_the_mean_size": 15.0, "mean_absolute_difference_in_changes_between_members_as_percent_of_their_mean_size": 13.8}}}]}